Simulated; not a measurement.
{"formula": "Gd(CO3)F", "space_group": "P-62m", "property": "relaxed structure and formation energy", "method": {"name": "r²SCAN", "program": "dft", "known_error": "On oxides and halides in our tests, it missed measured formation enthalpies by 0.07 eV per atom and volumes by 1% on average. Its competing phases and elements may have used any of our builds. Put on one zero, their energies agreed within 0.13 meV per atom in nine of ten, but about one magnetic run in fifty ended in another state."}, "notes": ["A learned potential took the relaxation's first steps, and DFT finished it. No distortion of lower symmetry was looked for, except any that an order of spins or orbitals brings, so the crystal may be unstable against one.", "The hull is built from a list of measured and predicted phases of these elements, in the same method. Most of those were relaxed by a learned potential and then loosely by DFT, which in a few left the potential's cell as it was.", "A label such as O1 counts that element's sites, in the structure's order.", "Our list of phases has no other structure of this formula, so none was compared.", "The gap in r²SCAN is typically 20 to 30% too narrow, by our tests.", "r²SCAN can choose the wrong magnetic order, or give one to a crystal that really has none."], "caution": "Some of these results are doubtful; see the notes after them.", "structure": {"cell": {"a": 6.969, "c": 4.794}, "sites": [["Gd", "3f", 0.3243, 0, 0], ["C", "3g", 0.6033, 0, 0.5], ["O", "3g", 0.4182, 0, 0.5], ["O", "6i", 0.6902, 0, 0.2658], ["F", "1a", 0, 0, 0], ["F", "2c", "1/3", "2/3", 0]], "relaxed_in": "r²SCAN", "before_relaxation": {"source": "a guess, made by putting other elements into another crystal's structure, and relaxing or resizing it with learned potentials", "space_group": "P-62m", "cell": {"a": 6.971, "c": 4.779}, "sites": [["Gd", "3f", 0.3242, 0, 0], ["C", "3g", 0.6026, 0, 0.5], ["O", "3g", 0.4165, 0, 0.5], ["O", "6i", 0.6894, 0, 0.2643], ["F", "1a", 0, 0, 0], ["F", "2c", "1/3", "2/3", 0]]}}, "values": {"formation_energy_eV_per_atom": -2.844, "energy_above_hull_meV_per_atom": 5, "cohesive_energy_eV_per_atom": 6.35, "band_gap_eV": 3.87, "gap_is_direct": false, "least_direct_gap_eV": 3.97, "density_g_per_cm3": 5.84, "volume_Å3_per_atom": 11.2, "magnetic_order": "ferromagnetic", "kind_of_order_is_decided_in_this_method": false, "net_moment_μB_per_formula_unit": 7.0, "dimensions_of_bonding": 3, "is_polar": false, "nearest_neighbours_Å": {"C–O": 1.28, "Gd–F": 2.26}, "neighbours": {"Gd": "3 F (1 at 2.26 and 2 at 2.36 Å) and 8 O (2 at 2.48, 4 at 2.55 and 2 at 2.85 Å)", "C": "3 O (2 at 1.28 and 1 at 1.29 Å)", "O1": "1 C at 1.29 Å and 2 Gd at 2.48 Å", "O2": "1 C at 1.28 Å and 3 Gd (2 at 2.55 and 1 at 2.85 Å)", "F1": "3 Gd at 2.26 Å", "F2": "3 Gd at 2.36 Å"}, "shortest_distances_of_other_pairs_Å": {"Gd–C": 3.09, "Gd–Gd": 3.91}, "lowest_mixture_of_other_formulas": [{"formula": "Gd2(CO3)3", "space_group": "I2_13", "share_of_atoms": 0.778, "formation_energy_eV_per_atom": -2.402, "structure_is_by_analogy": true}, {"formula": "GdF3", "space_group": "Pnma", "share_of_atoms": 0.222, "formation_energy_eV_per_atom": -4.412, "structure_is_by_analogy": true}], "energy_above_that_mixture_meV_per_atom": 5}, "notes_on_the_results": {"notes": ["Another state ties with parallel spins, which are shown by convention.", "The lowest orders that were compared lie within 1 meV per magnetic atom of each other, so in this method the crystal would order only below about 10 K, if at all, unless other pairs of spins couple more strongly.", "Through its 8 O and 3 F, Gd shares faces with 6 Gd, edges with 2 C, and corners with 2 Gd and 4 C. Through its 3 O, C shares edges with 2 Gd, and corners with 4 Gd.", "The formation energy is relative to ferromagnetic hcp Gd, graphite, O₂ molecules and F₂ molecules.", "The relaxed crystal is itself among the listed phases, one built by analogy with a form of LaCO₃F.", "The magnetic order is undecided, since the lowest states are too close to rank with confidence.", "The gap depends on the order: in r²SCAN and on the same k-points, another state, with opposed spins and no net moment, has a gap that is 0.05 eV wider.", "The band gap runs from the top of the valence bands at M in the majority spin to the bottom of the conduction bands at Γ in the other. The least direct gap within one spin lies at a point near k = (0.39, 0, 0). Here k is in the reciprocal axes of the conventional cell."]}, "run_times": {"relaxation_and_ground_state": ["The learned potential PET-OMat, first guess at the structure, which DFT may not use (18 atoms): 8 s on 4 vCPUs (Intel Xeon).", "r²SCAN single point, 7 runs (spin-polarised): from 14 s (18 atoms, 36 k-points, light settings) to 60 s (18 atoms, 216 k-points) on 4 vCPUs (Intel Xeon), summing to 3.5 min.", "r²SCAN single point, 7 runs (spin-polarised): from 10 s (36 atoms, 32 k-points, light settings) to 46 s (36 atoms, 108 k-points) on 16 vCPUs (Intel Xeon), summing to 2.5 min.", "r²SCAN relaxation (18 atoms, 80 k-points, spin-polarised, 5 steps): 15 s on 16 vCPUs (Intel Xeon).", "r²SCAN single point with band energies, 2 runs (18 atoms, 216 k-points, spin-polarised): 25 s (bands at 18 k-points) and 32 s (bands at 49 k-points) on 16 vCPUs (Intel Xeon).", "Together these used 74 vCPU-minutes."]}}